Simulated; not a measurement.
{"property": "energy of a planar fault", "host": "InAs", "host_structure": "zinc-blende", "fault": "antiphase boundary on (1 1 0)", "condition": "2×10²⁰ free holes per cm³", "series": ["The antiphase boundary on (1 1 0) in zinc-blende InAs, by free carriers"], "definition": "The energy is the excess over the perfect crystal, for each unit of the fault's area. The two elements change places across the boundary, so that as built like atoms bond, as many of each. As it relaxed, its two sides moved 0.5 Å sideways from the ideal structure's. The carriers have a uniform background of opposite charge in place of dopants, in the neutral crystal's lattice. The smearing weakens their binding, and a deep level can draw only on the carriers of this short cell.", "method": "r²SCAN, with plane waves and PAW, in a periodic cell of 56 atoms with no vacuum, and two boundaries in its 61 Å. Its structure was searched for in the unstrained neutral crystal. The learned potential PET-MAD relaxed 4 shaken starts, and 4 in cells doubled in the plane. r²SCAN relaxed the ideal structure, the potential's lowest and a shake of the best, with the atoms and the cell's third vector free. No atom was added or removed. The best was then shaken and relaxed again with the free carriers, so a quite different form that this favours would be missed. The plane waves faded out smoothly about a cutoff of 390 eV, with Gaussian smearing of 0.1 eV, and energies are taken to zero width. It was relaxed on 12×9×1 k-points, and its energy is on 23×17×2. The DFT code's search for lower electronic states ran on each final structure, and included magnetic ones. HSE06, PBEsol and LDA repeated it as single points on r²SCAN's structures, at 300, 300 and 300 eV. The structures were scaled by 0.996 for PBEsol and 0.986 for LDA, which brings the pure host to that functional's own volume. HSE06 took the coarser mesh, and its energies add r²SCAN's change from that to the finer one. There is no spin–orbit coupling, and no vibration or temperature. Neighbours are listed out to 3.23 Å, or to 1.22 times the nearest one's distance if that is more.", "known_errors": "Boundaries of this sort haven't been checked against measurements. Cells half as long again moved 14 faults' energies by 1.2 mJ/m² (0.5%) on average, and at most by 9 (2.5%). A search with about three times the starts changed none of 19 boundaries drawn at random. The effect of strain or of carriers hasn't been checked against measurements.", "fault_energy_mJ_per_m2": {"r2SCAN": 416, "HSE06": 405, "PBEsol": 343, "LDA": 351}, "agreement": "The methods agree on the sign. They span 73, or 19% of their mean size.", "at_the_fault_r2SCAN": {"energy_for_each_cell_of_the_plane_meV": 684.4, "area_of_that_cell_ang2": 26.39, "on_the_coarser_mesh_mJ_per_m2": 416, "expansion_along_the_normal_ang": 0.032, "nearest_inequivalent_atoms": [{"element": "In", "height_ang": -5.46, "neighbours_ang": "1 As at 2.633, 3 As at 2.643", "bader_charge_e": 0.84}, {"element": "As", "height_ang": -5.38, "neighbours_ang": "2 In at 2.644, 2 In at 2.656", "bader_charge_e": -0.83}, {"element": "As", "height_ang": -3.29, "neighbours_ang": "4 In at 2.640", "bader_charge_e": -0.84}, {"element": "In", "height_ang": -3.24, "neighbours_ang": "2 As at 2.640, 1 As at 2.654, 1 As at 2.704", "bader_charge_e": 0.84}, {"element": "As", "height_ang": -1.08, "neighbours_ang": "1 As at 2.449, 2 In at 2.673, 1 In at 2.704", "bader_charge_e": -0.56}, {"element": "In", "height_ang": -1.04, "neighbours_ang": "1 As at 2.640, 2 As at 2.673, 1 In at 2.766", "bader_charge_e": 0.59}]}, "perfect_crystal_r2SCAN": {"space_group": "F-43m (216)", "unstrained_cell_to_which_the_indices_refer": {"a_ang": 6.109, "b_ang": 6.109, "c_ang": 6.109, "alpha": 90.0, "beta": 90.0, "gamma": 90.0}, "bulk_modulus_at_fixed_shape_and_sites_GPa": 57, "unstrained_gap_eV": 0.09, "atoms": [{"element": "In", "neighbours_ang": "4 As at 2.645", "bader_charge_e": 0.85}, {"element": "As", "neighbours_ang": "4 In at 2.645", "bader_charge_e": -0.84}]}, "structure_r2SCAN": {"space_group": "Pnnm (58)", "cell_ang": [[4.32, 0.0, 0.0], [0.0, 6.109, 0.0], [0.0, 0.0, 60.541]], "atoms_ang": ["In 2.159 3.319 1.044", "As -0.001 4.844 1.060", "In -0.001 0.264 3.220", "As 2.159 1.789 3.203", "In 2.159 3.321 5.353", "As -0.001 4.846 5.385", "In -0.001 0.265 7.548", "As 2.159 1.789 7.511", "In 2.159 3.327 9.649", "As -0.001 4.850 9.726", "In -0.001 0.302 11.873", "As 2.159 1.819 11.815", "In 2.159 3.201 14.065", "As -0.001 4.774 14.026", "As -0.001 -0.188 16.191", "In 2.159 1.386 16.152", "As 2.159 2.768 18.402", "In -0.001 4.285 18.344", "As -0.001 -0.264 20.491", "In 2.159 1.260 20.568", "As 2.159 2.797 22.706", "In -0.001 4.322 22.669", "As -0.001 -0.260 24.832", "In 2.159 1.266 24.864", "As 2.159 2.798 27.014", "In -0.001 4.323 26.997", "As -0.001 -0.258 29.157", "In 2.159 1.268 29.173", "As 2.159 2.797 31.331", "In -0.001 4.322 31.314", "As -0.001 -0.257 33.474", "In 2.159 1.268 33.491", "As 2.159 2.795 35.656", "In -0.001 4.320 35.623", "As -0.001 -0.257 37.782", "In 2.159 1.267 37.819", "As 2.159 2.791 39.997", "In -0.001 4.314 39.919", "As -0.001 -0.286 42.086", "In 2.159 1.231 42.144", "As 2.159 2.867 44.297", "In -0.001 4.441 44.335", "In -0.001 0.146 46.423", "As 2.159 1.720 46.461", "In 2.159 3.356 48.614", "As -0.001 4.873 48.673", "In -0.001 0.273 50.839", "As 2.159 1.796 50.761", "In 2.159 3.319 52.940", "As -0.001 4.844 52.977", "In -0.001 0.266 55.135", "As 2.159 1.792 55.102", "In 2.159 3.319 57.268", "As -0.001 4.844 57.285", "In -0.001 0.265 59.444", "As 2.159 1.790 59.427"]}, "notes_on_the_results": {"doubts": ["In HSE06 the DFT code warned of excitonic_instability. That is a numerical caution on a cell with little or no gap, and not a finding."]}, "run_times": ["r²SCAN relaxation of the perfect crystal, in the DFT code (2 atoms): 10 s on 8 vCPUs (AMD EPYC).", "a search of a boundary's structures on the learned potential PET-MAD (56 atoms): 46 s on 16 vCPUs (AMD EPYC).", "r²SCAN relaxation of a fault, with single points of it and of the perfect crystal, in the DFT code (56 atoms): 1,169 s on 16 vCPUs (AMD EPYC).", "r²SCAN relaxation of a fault under its strain or carriers, with single points of it and of the perfect crystal, in the DFT code, in which at least one calculation stopped for want of memory (56 atoms): 4,235 s on 16 vCPUs (AMD EPYC).", "HSE06 single points on r²SCAN's structures, in the DFT code (56 atoms): 720 s on 32 vCPUs (AMD EPYC).", "PBEsol search for the perfect crystal's volume, in the DFT code (2 atoms): 4 s on 8 vCPUs (AMD EPYC).", "PBEsol single points on r²SCAN's structures, in the DFT code (56 atoms): 746 s on 32 vCPUs (AMD EPYC).", "LDA search for the perfect crystal's volume, in the DFT code (2 atoms): 4 s on 8 vCPUs (AMD EPYC).", "LDA single points on r²SCAN's structures, in the DFT code (56 atoms): 732 s on 32 vCPUs (Intel Xeon)."]}